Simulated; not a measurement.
{"film": "amorphous Ga–Zn oxide (Ga:Zn = 1:5)", "defect": "two H in an oxygen vacancy", "series": "Pairs of H in oxygen vacancies in amorphous Ga–Zn oxide (Ga:Zn = 1:5), from site to site", "method": "Plane-wave PAW DFT in our DFT code, at the one k-point (¼, ¼, ¼) and at the film's own fixed lattice. r²SCAN found the structures, with the middle of a smooth cutoff at 330 eV in the searches and then at 540 eV. HSE06, DD-PBE0 and HISS are single points at those structures, at 510 eV. DD-PBE0 has 1/ε∞ = 0.288 of exact exchange, by the film's calculated ε∞, and HISS is a double range-separated hybrid. An even number of electrons was relaxed without spin, and then tested for a lower magnetic state in r²SCAN, but in the hybrids only at saddles with a narrow gap. \"HSE06, relaxed\" is no single point, but has each structure converged again in HSE06. At each charge DFT relaxed starting structures about the site, and for a full shell that stayed there a learned potential proposed more. The lowest form at the site was taken, which needn't be the lowest in the cell. Where hops were searched, it then settled, step by step, into any lower minimum that it reaches with its electrons kept, either over less than 0.2 eV or, if that minimum is no hop away, by a way no higher than its lowest hop. Values are for the settled form unless they say otherwise. At charge 0 only forms with both H on metals were searched, and others may lie lower. At +2, which was searched less widely, the pair is H₂, or one H on metal with a hydroxyl near it. A hop moves an O or H by over 1.5 Å to another site, or changes what an H is bonded to. It keeps any trapped electrons at every minimum and saddle on its way, and in r²SCAN has a barrier back of at least 0.15 eV. Its barrier is r²SCAN's highest saddle over the start, with no zero-point energy or correction for images. Where it has several, those within 0.1 eV of that one were tested too, and some lower ones, as where its prefactor is large. Its rate adds the waiting time over any of them that lengthens the wait by a quarter or more in some method. An untested one may still be the slowest. A rate is along that one way, and counts no time in any minimum but the start. A hop's end may fall further. A single hop may be undone, so these aren't the activation energies of diffusion. Climbing-image nudged elastic bands (NEBs) ran towards the likeliest neighbouring minima. A saddle was sought at each hump, and any that converged was relaxed down both sides, until saddles, or NEBs with no hump, joined the two ends, or a few rounds had run. The lowest hops found are given, with each sort of end in turn. Rates are from harmonic transition-state theory with quantum modes and no thermal expansion, times Skodje and Truhlar's tunnelling factor for a parabolic barrier. A prefactor is one saddle's rate divided by exp(−barrier/kT), so it includes the zero-point energy, which the barrier leaves out. Every method's rate has r²SCAN's prefactor, in which any other mode within 15 cm⁻¹ of zero counts as 15. The modes are the whole cell's, at the lower cutoff. Structures and charges are r²SCAN's. In, Ga and Zn count as bonded to O within 2.65, 2.35 and 2.5 Å, and to H within 2.45, 2.2 and 2.25. A bond to O is broken or made if it passes that by 0.15 Å on both sides. Coordinates are in Å from the O, the vacant site, the H or the middle of two H.", "film's_making": "The film is modelled by 7 cubic, periodic and stoichiometric cells of 150 atoms, with no surface and no hydrogen of their own. A learned potential cooled each from a melt, at 30 K/ps from 1,900 to 700 K, at no pressure. Most compositions were cooled more slowly, but those like this one then tend to crystallise. 1 more of this film's cells was dropped for beginning to crystallise. r²SCAN relaxed the cells to zero pressure, though a cube keeps a shear stress of about 1 GPa, and aged them: it put a vacancy (neutral, and +2) or a proton at each O, or a hydride beside each metal atom, relaxed, undid that and relaxed again, and kept any form that was over 0.04 eV lower with no O–O or metal–metal bond. A wider search can still find lower ones. A sputtered or ALD film isn't made so, and its structure may differ.", "known_errors": "At 34 sites r²SCAN's search was repeated with twice the effort and another seed. Of their 50 lowest barriers, 37 stayed within 0.05 eV. The rest moved by a median of 24%, and three several-fold, mostly as the defect began in another form. At the full cutoff and with opposite finite differences, 12 hops' r²SCAN prefactors moved by 0.08 of a decade (root mean square; 20%), but the harmonic approximation itself wasn't tested. Converged again in cells eight times as large, in r²SCAN at the lower cutoff, 61 barriers moved by 0.10 eV (root mean square; 12% of their mean), and most where the defect rearranges the film widely. Nine more had saddles whose filled level lay over r²SCAN's conduction edge or within 0.3 eV of it, and at least four of those ionised. Even with their electrons kept at the defect, the nine fell by 25% on average (17% in HSE06 at those structures), and two by over 75%. At the same structures, 31 r²SCAN barriers differed in VASP by 0.05 eV (root mean square; 6%). Against the RPA at the same structures, 36 barriers of defects with H were on average 12% lower in r²SCAN, and 7 to 8% in HSE06 and DD-PBE0, while HISS's scattered by 12%. For 24 of bare vacancies, the root mean square difference was 5% in HSE06 and DD-PBE0, 10% in r²SCAN and 14% in HISS.", "lab_check": "We found no measured barrier or rate that is known to be this defect's, so these values are unchecked. Models of films' anneals and transistors' drift that were built on like calculations have missed their tests against measurements.", "cell": {"atoms": "Ga12 Zn60 O78", "side_Å": 12.46, "film's_density_g/cm³": 5.27}, "site": "cell 4, site 130 (GaZn3), an O that was chosen at random, apart from its cell's others", "charges": [{"charge": "0", "start": {"vacant_O_site_in_the_perfect_film": {"its_metals_(and_how_many_O_each_has)": "Ga at 1.84 Å (4 O), Zn at 1.96 Å (4 O), Zn at 2.06 Å (4 O), Zn at 2.15 Å (4 O)", "Bader_charge_e": -1.3, "electron's_potential_energy_over_the_mean_at_O_eV": -0.46}, "hydrogen_is": "two H on metals", "hydrogen": [{"nearest_O_Å": 2.767, "its_metals": "Ga at 1.58 Å (3 O), Zn at 2.10 Å (2 O)", "other_H_Å": 2.337, "Bader_charge_e": -0.42}, {"nearest_O_Å": 2.523, "its_metals": "Zn at 1.67 Å (2 O), Zn at 1.88 Å (3 O), Zn at 2.04 Å (4 O)", "other_H_Å": 2.337, "Bader_charge_e": -0.46}]}, "search": "31 relaxations at neighbouring places, 13 NEBs and 13 saddles", "ionising": "It can give electrons to the conduction band, as it becomes one H on metal and a hydroxyl. In r²SCAN the lowest such way found has its top 2.03 eV over the start. That is only an upper bound, and has no rate, since the band lies well over its true edge at this k-point.", "hops": [{"hop": "H moves among the metals", "saddles_on_the_way": 1, "at_the_highest": "a rearrangement on the way", "H_moves_Å": [1.68, 1.23], "film's_change": {"furthest_move": "Zn by 0.79 Å", "move_over_0.5_Å": "1 Zn and 2 O", "bonds_broken": "1 Zn–O", "bonds_made": "1 Zn–O"}, "saddle": {"its_unstable_mode_moves_most": "H", "hydrogen": [{"nearest_O_Å": 2.615, "its_metals": "Zn at 1.64 Å (3 O)", "other_H_Å": 2.393, "Bader_charge_e": -0.46}, {"nearest_O_Å": 2.567, "its_metals": "Ga at 1.65 Å (3 O), Zn at 1.75 Å (3 O)", "other_H_Å": 2.393, "Bader_charge_e": -0.45}], "imaginary_wavenumber_cm⁻¹": 167}, "end": {"hydrogen_is": "two H on metals", "hydrogen": [{"nearest_O_Å": 2.841, "its_metals": "Zn at 1.56 Å (3 O)", "other_H_Å": 2.574, "Bader_charge_e": -0.41}, {"nearest_O_Å": 2.723, "its_metals": "Ga at 1.61 Å (3 O), Zn at 1.84 Å (3 O)", "other_H_Å": 2.574, "Bader_charge_e": -0.43}]}, "end_over_the_start_eV": {"r²SCAN": 0.01, "HSE06": 0.09, "DD-PBE0": 0.11, "HISS": 0.16, "HSE06, relaxed": 0.09}, "barrier_eV": {"r²SCAN": 0.32, "HSE06": 0.37, "DD-PBE0": 0.38, "HISS": 0.44, "HSE06, relaxed": 0.37}, "barrier's_range_across_methods": {"eV": 0.13, "percent_of_their_mean": 33}, "zero-point_change_eV": -0.05, "rates": {"100 °C": {"prefactor_THz": 18.0, "log10_of_the_rate_per_second": {"r²SCAN": 9.0, "HSE06": 8.2, "DD-PBE0": 8.1, "HISS": 7.3, "HSE06, relaxed": 8.2}, "H's_rate_over_D's": 1.3}, "250 °C": {"prefactor_THz": 14.0, "log10_of_the_rate_per_second": {"r²SCAN": 10.1, "HSE06": 9.6, "DD-PBE0": 9.5, "HISS": 8.9, "HSE06, relaxed": 9.6}, "range_in_decades": 1.2, "H's_rate_over_D's": 1.2}, "400 °C": {"prefactor_THz": 13.0, "log10_of_the_rate_per_second": {"r²SCAN": 10.7, "HSE06": 10.3, "DD-PBE0": 10.3, "HISS": 9.8, "HSE06, relaxed": 10.3}, "range_in_decades": 0.9, "H's_rate_over_D's": 1.2}}}, {"hop": "from two H on metals to H₂", "saddles_on_the_way": 1, "H_moves_Å": [5.56, 4.18], "film's_change": {"furthest_move": "Ga by 0.41 Å"}, "saddle": {"its_unstable_mode_moves_most": "H", "hydrogen": [{"nearest_O_Å": 2.538, "its_metals": "Zn at 1.75 Å (2 O), Ga at 1.80 Å (3 O)", "other_H_Å": 1.214, "Bader_charge_e": -0.2}, {"nearest_O_Å": 2.522, "its_metals": "Zn at 1.72 Å (3 O), Zn at 2.08 Å (4 O)", "other_H_Å": 1.214, "Bader_charge_e": -0.37}], "atoms_within_3.5_Å_of_the_moving_H_xyz": "H 0.00 0.00 0.00; H 0.91 0.68 0.43; Zn 0.01 -0.49 -1.67; Ga -0.73 -1.51 0.64; Zn 0.10 2.17 0.72; O 0.88 -1.79 1.57; Zn 2.43 -0.75 0.45; O -1.80 2.18 0.10; O 0.78 0.97 -2.63; O -1.93 -1.30 2.07; O 2.99 0.35 -1.03; Ga 2.09 1.89 -1.62; O -0.04 -2.19 -2.41; O -0.12 1.92 2.64; O 1.57 3.01 -0.27; O -1.60 -3.08 0.20", "imaginary_wavenumber_cm⁻¹": 916}, "end": {"hydrogen_is": "H₂", "hydrogen": [{"nearest_O_Å": 2.237, "other_H_Å": 0.75, "Bader_charge_e": 0.04}, {"nearest_O_Å": 2.546, "other_H_Å": 0.75, "Bader_charge_e": -0.05}], "trapped_electrons": {"of_the_highest_filled_level": "Zn with 2 O has 16% (and gains 0.49 e), Ga with 3 O has 16% (and gains 0.67 e), Zn with 4 O has 4% (and gains 0.00 e)", "closest_of_those_metals": "Zn–Ga at 2.42 Å, against 3.20 in the perfect film"}}, "end_over_the_start_eV": {"r²SCAN": -0.23, "HSE06": -0.18, "DD-PBE0": -0.15, "HISS": -0.1, "HSE06, relaxed": -0.18}, "barrier's_range_across_methods": {"eV": 0.27, "percent_of_their_mean": 17}, "zero-point_change_eV": -0.08, "rates": {"100 °C": {"prefactor_THz": 130.0, "log10_of_the_rate_per_second": {"r²SCAN": -5.2, "HSE06": -6.7, "DD-PBE0": -7.4, "HISS": -8.9, "HSE06, relaxed": -6.7}, "range_in_decades": 3.6, "H's_rate_over_D's": 2.7}, "250 °C": {"prefactor_THz": 61.0, "log10_of_the_rate_per_second": {"r²SCAN": 0.0, "HSE06": -1.0, "DD-PBE0": -1.5, "HISS": -2.6, "HSE06, relaxed": -1.1}, "range_in_decades": 2.6, "H's_rate_over_D's": 2.0}, "400 °C": {"prefactor_THz": 44.0, "log10_of_the_rate_per_second": {"r²SCAN": 2.9, "HSE06": 2.1, "HISS": 0.9, "HSE06, relaxed": 2.1}, "range_in_decades": 2.0}}}, {"hop": "from two H on metals to one H on metal and a hydroxyl", "saddles_on_the_way": 1, "H_moves_Å": [2.24, 0.41], "film's_change": {"furthest_move": "O by 0.61 Å", "move_over_0.5_Å": "2 O and 1 Zn", "bonds_broken": "2 Zn–O"}, "saddle": {"its_unstable_mode_moves_most": "H", "hydrogen": [{"nearest_O_Å": 1.419, "next_O_Å": 2.51, "between_those_O_Å": 3.11, "nearest_O's_metals": "Ga at 1.82 Å (4 O), Zn at 2.03 Å (4 O), Ga at 2.20 Å (3 O)", "its_metals": "Ga at 1.65 Å (3 O)", "other_H_Å": 3.132, "Bader_charge_e": 0.05}, {"nearest_O_Å": 2.567, "its_metals": "Zn at 1.68 Å (2 O), Zn at 1.78 Å (3 O)", "other_H_Å": 3.132, "Bader_charge_e": -0.46}], "atoms_within_3.5_Å_of_the_moving_H_xyz": "H 0.00 0.00 0.00; O -0.29 -1.31 0.46; Ga 0.86 0.32 1.37; Zn 1.79 1.12 -1.01; O 1.55 -0.51 -1.91; Ga -0.01 -2.49 -0.90; O -0.48 0.19 2.65; Zn -1.84 1.28 1.90; Zn -0.93 -1.85 2.31; H 2.62 1.67 0.35; O -3.04 0.94 0.54; O 2.28 -0.36 2.28; O -0.92 -2.11 -2.49", "imaginary_wavenumber_cm⁻¹": 1366}, "end": {"hydrogen_is": "one H on metal and a hydroxyl", "hydrogen": [{"nearest_O_Å": 0.971, "next_O_Å": 2.46, "between_those_O_Å": 3.38, "nearest_O's_metals": "Ga at 1.88 Å (4 O), Zn at 2.19 Å (5 O), Ga at 2.24 Å (3 O)", "other_H_Å": 4.689, "Bader_charge_e": 0.57}, {"nearest_O_Å": 2.507, "its_metals": "Zn at 1.71 Å (3 O), Zn at 1.78 Å (2 O), Zn at 2.19 Å (3 O)", "other_H_Å": 4.689, "Bader_charge_e": -0.47}], "trapped_electrons": {"of_the_highest_filled_level": "Ga with 3 O has 25% (and gains 0.92 e), Zn with 2 O has 12% (and gains 0.30 e)", "closest_of_those_metals": "Ga–Zn at 2.47 Å, against 3.20 in the perfect film"}}, "end_over_the_start_eV": {"r²SCAN": 0.81, "HSE06": 0.79, "DD-PBE0": 0.82, "HISS": 0.9, "HSE06, relaxed": 0.79}, "barrier_eV": {"r²SCAN": 1.94, "HSE06": 2.0, "DD-PBE0": 2.04, "HISS": 2.14, "HSE06, relaxed": 2.0}, "barrier's_range_across_methods": {"eV": 0.2, "percent_of_their_mean": 10}, "zero-point_change_eV": -0.05, "rates": {"100 °C": {"prefactor_THz": 850.0, "log10_of_the_rate_per_second": {"r²SCAN": -11.2, "HSE06": -12.1, "DD-PBE0": -12.6, "HISS": -13.9, "HSE06, relaxed": -12.1}, "range_in_decades": 2.7, "H's_rate_over_D's": 4.9}, "250 °C": {"prefactor_THz": 250.0, "log10_of_the_rate_per_second": {"r²SCAN": -4.3, "HSE06": -4.9, "DD-PBE0": -5.2, "HISS": -6.2, "HSE06, relaxed": -4.9}, "range_in_decades": 1.9, "H's_rate_over_D's": 2.3}, "400 °C": {"prefactor_THz": 170.0, "log10_of_the_rate_per_second": {"r²SCAN": -0.3, "HSE06": -0.8, "DD-PBE0": -1.0, "HISS": -1.8, "HSE06, relaxed": -0.8}, "range_in_decades": 1.5, "H's_rate_over_D's": 1.9}}}]}], "note_on_the_runs": "A run of rough relaxations has up to four, with the time of all and the steps of the longest.", "run_times": ["rough r²SCAN relaxations of a search, in our DFT code, 8 runs (151 atoms): 457 to 1,412 s each on 4 vCPUs (AMD EPYC, Intel Xeon).", "rough r²SCAN bands, with their saddles and descents, in our DFT code, 13 runs (151 atoms): 169 to 3,272 s each on 4 vCPUs (AMD EPYC, Intel Xeon).", "r²SCAN saddle search and single point, in our DFT code, 4 runs (151 atoms): 139 to 508 s each on 8 vCPUs (AMD EPYC, Intel Xeon).", "single points in HSE06, DD-PBE0, HISS, with the search for lower states, in our DFT code, 6 runs (151 atoms): 40 to 70 s each on one H100.", "HSE06 saddle search and single point, in our DFT code, 3 runs (151 atoms): 24 to 31 s each on one H100.", "r²SCAN relaxation and single point, in our DFT code, 3 runs (151 atoms): 127 to 304 s each on 8 vCPUs (AMD EPYC, Intel Xeon).", "HSE06 relaxation and single point, in our DFT code, 3 runs (151 atoms): 23 to 29 s each on one H100.", "the whole cell's rough r²SCAN force constants, by finite differences, in our DFT code, 4 runs (151 atoms): 148 to 229 s each on one H100."]}